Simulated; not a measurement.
{"series": "Re clusters on hydroxylated monoclinic HfO₂(-111), with 2.3 terminal OH and 2.3 bridging OH per nm²", "what_changes": "the number of atoms", "about": "These values are gathered from the members' own records, and the series may have further members that aren't given here. A pair of members is compared in the methods that have both. The methods disagree on it if two put it in opposite orders, each by more than any stated margin, and it's otherwise too close to tell if one is within that margin. Signs are counted likewise. A percentage is null where the mean size is within the margin. Agreement between methods doesn't show that they're right.", "quantities": [{"quantity": "energy per atom over the bulk metal, in eV", "methods_and_checks": ["Slab DFT in our DFT code, on the lowest flat and heaped clusters that a search with learned potentials and DFT found. Each semilocal method relaxed those, and any hybrid's or VASP's values are single points. A positive binding is a gain. One that breaks or much stretches a bond of the slab counts as reacted, and is used only where no other was found, or where most clusters react. A cluster is heaped if an atom sits on top of others, or stands over 1.2 Å above one and clearly further from the slab, so an upright one counts. Any other is called flat, and can be tilted, puckered or even three-dimensional. Either may be a saddle. This method missed our own marks against measurements. In r²SCAN+rVV10, dimers' binding on metals had a median error of 47% (0.09 eV; always guessing the measured median gives 34%), too strong in 6 of 14, with the right sign in 10 of 11 changes over 0.1 eV. Lone atoms' binding, nearly all on metals, had a median error of 26% (0.53 eV; always guessing the measured median gives 15%), too strong in 21 of 26, with the right sign in 48 of 62 changes over 0.1 eV. Whether the flat cluster of six is the lower gave the observed wetting in 50 of 59 pairs, and wrongly said 'wets' in 9 and 'does not wet' in 0, while guessing that metals alone are wetted gets 50. No nitride, silica or passivated face was among these. The search can miss a form's lowest cluster, and the slab, its mesh or a sheet's cell can be too small. A search of twice the effort from another seed, on 25 random pairs whose surface mostly stays intact, ended over 0.1 eV lower for 8 of 129 structures and as much higher for 1 (by at most 1.2 eV, or 11% of that one's binding against free atoms). It found 6 forms that the first hadn't, and missed 3. With a denser mesh (and a metal one layer thicker) or a wider sheet, the binding per atom of 12 clusters of four against free atoms moved by at most 0.09 eV (2%). Heaped less flat moved by at most 0.11 eV (10% of its mean size), but for one case whose new search missed the lowest heap, by 2.0 eV."], "members": [{"member": "2 atoms", "note": "The surface reacts, and a lower structure may well have been missed.", "r²SCAN+rVV10": 4.18, "PBEsol": 4.23, "rev-vdW-DF2": 4.12}, {"member": "3 atoms", "note": "The surface reacts, and a lower structure may well have been missed.", "r²SCAN+rVV10": 3.37, "PBEsol": 3.44, "rev-vdW-DF2": 3.26}], "agreement": {"margin": 0.04, "all methods": {"on_each_member's_sign": {"agree": 2, "disagree": 0}, "on_each_pair's_order": {"agree": 1, "disagree": 0}}, "PBEsol against r²SCAN+rVV10": {"on_each_member's_sign": {"agree": 2, "disagree": 0}, "on_each_pair's_order": {"agree": 1, "disagree": 0}, "mean_difference": 0.06, "mean_absolute_difference_as_percent_of_the_mean_size": 1.6, "mean_absolute_difference_in_changes_between_members_as_percent_of_their_mean_size": 2.5}, "rev-vdW-DF2 against r²SCAN+rVV10": {"on_each_member's_sign": {"agree": 2, "disagree": 0}, "on_each_pair's_order": {"agree": 1, "disagree": 0}, "mean_difference": -0.085, "mean_absolute_difference_as_percent_of_the_mean_size": 2.3, "mean_absolute_difference_in_changes_between_members_as_percent_of_their_mean_size": 6.2}}}]}